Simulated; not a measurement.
{"formula": "SrTi4(AsO4)6", "space_group": "R-3", "property": "band gap", "method": {"name": "HSE06, without phonons or spin–orbit coupling, but for the values that name the coupling", "program": "dft"}, "notes": ["HSE06's band edges were sought on its k-mesh, at points where the ground state's bands lie at or near their edges, and where its own levels pointed to a narrower gap. So a place that symmetry doesn't fix is usually taken from those bands, and is only rough.", "Coordinates of k are in the reciprocal axes of the conventional cell."], "values": {"band_gap_eV": 4.88, "gap_type": "indirect", "valence_top_at": "near k = (0, 0.15, 0.41)", "conduction_bottom_at": "near k = (0.67, −0.4, 0.27)", "least_direct_gap_eV": 4.92, "least_direct_gap_at": "near k = (0.2, 0.4, 1)", "band_gap_with_spin_orbit_eV": 4.88}, "structure": {"cell": {"a": 8.558, "c": 23.295}, "sites": [["Sr", "3a", 0, 0, 0], ["Ti", "6c", 0, 0, 0.1465], ["Ti", "6c", 0, 0, 0.3551], ["As", "18f", 0.002, 0.2814, 0.748], ["O", "18f", 0.0138, 0.821, 0.1889], ["O", "18f", 0.0237, 0.1866, 0.0883], ["O", "18f", 0.087, 0.2161, 0.399], ["O", "18f", 0.0934, 0.2154, 0.6962]], "relaxed_in": "r²SCAN", "starting_structure": "a guess, made by putting other elements into another crystal's structure, and relaxing or resizing it with learned potentials"}, "ground_state": {"method": "r²SCAN", "program": "dft", "energy_above_hull_meV_per_atom": 0, "band_gap_eV": 3.56, "magnetic_order": "none"}, "notes_on_the_results": {"notes": ["Spin–orbit coupling doesn't change the gap in r²SCAN on this structure, and so is taken not to change HSE06's."], "on_the_method": {"known_error": "In our tests on 35 oxides of early transition metals to which it gave over 4 eV, HSE06's gap was always wider than the measured one, mostly an edge of absorption, by 1.0 eV on average."}}, "run_times": {"this_property": ["HSE06 single point with band energies (35 atoms, 16 k-points, bands at 5 k-points): 59 s on 16 vCPUs (AMD EPYC).", "r²SCAN+SOC single point with band energies (35 atoms, 25 k-points, with a search for the band edges over many further k-points): 39 s on 16 vCPUs (AMD EPYC).", "Together these used 26 vCPU-minutes.", "Of these, the runs added for a study of the band edges with spin–orbit coupling (methods run: r²SCAN+SOC) used 10 vCPU-minutes.", "A calculation may also rest on runs that weren't added for it."]}}